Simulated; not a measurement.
{"reaction": "Si(CH3)2(N(CH3)2)2 + cyclo[CH2SiH2CH2SiH2] → Si(CH3)2(N(CH3)2)(CH2SiH2CH2SiH2N(CH3)2)", "site": "cyclo[CH2SiH2CH2SiH2] stands for a carbosilane ring of two Si. The surface is a low-k SiOCH.", "what": "Exchange, which opens the ring. It breaks Si–N and Si–C, and makes Si–C and Si–N.", "about": "In area-selective deposition, unwanted growth often starts at a few sites or flaws of the surface that should stay bare. This is one first reaction at such a site, of a precursor, a fragment of one, an inhibitor, a co-reactant or a by-product. The second reactant is a small molecule that stands for one site of a surface, and its other groups only cap the bonds that would go on into the solid. It's free in the gas, so it lacks the solid's stiffness, crowding and neighbouring sites, and a cap that bends round and binds can set a value or a trend. Each molecule is taken as a monomer, though some dimerise, as many of Al's do. The entropies and rates are those of two free molecules, so they don't give a chance of sticking to a surface. The reaction was listed by rule, so the same pair may react faster in another way, and its molecules may never have been made. A complex may be held by a cap, and needn't be the lowest. Formulas show which atoms were joined at the start, and no multiple bonds.", "method": {"program": "PySCF 2.15.1, in Gaussian basis sets with density fitting. Elements beyond Kr have scalar-relativistic core potentials, and lighter ones no relativity.", "search": "The learned potential OrbMol-v2 searched each molecule's shapes, conformers and spins. It sought the path from random guesses with the bonds half made, and by drawing the free molecules together, and followed each saddle down on both sides. Isomers of one complex are taken to interconvert freely.", "structures": "The lowest few forms of each molecule and the lowest path's saddles were relaxed in ωB97X-D3(BJ), in def2-TZVP with def2-SVP on C and H. So were that path's intermediates, and the reactants' complex and the deepest one where the potential binds them by over 34 kJ/mol, in one whole spin. That functional also gave the harmonic vibrations (by finite differences), the dipoles, the Mayer bond orders and the Hirshfeld charges, whose free atoms are spherical, spin-restricted Hartree–Fock ones.", "energies": "Single points on those structures in def2-TZVPD, with no counterpoise correction. ωB97M-V is the main method, and each molecule has the spin that is lowest in it. Open shells are unrestricted, and so is a singlet saddle, pair's complex or molecule with a partly filled d shell, where ωB97X-D3(BJ) finds that lower. Those states were tested for stability only in that functional, from which the others start. The d⁰ molecules of Cr, Ru and Os were tested too, unless a doubt says otherwise, but are taken as open shells only where all four functionals prefer that by 8 kJ/mol or more, since exact exchange favours it. Other singlet molecules are restricted and untested. r²SCAN has no exact exchange, and usually puts barriers too low. Spin–orbit coupling is left out, but for the levels of free O, OH and halogen atoms, which are from separate first-order PBE0 runs in our DFT code.", "thermal_terms": "Ideal gases at 1 bar, of rigid rotors with unscaled harmonic vibrations, each in one conformer. The entropy of modes under about 100 cm⁻¹ is damped by Grimme's formula. All the methods share these terms.", "rates": "Transition-state theory from the free reactants over each saddle, with Eckart's tunnelling. That is in series with their meeting, as hard spheres 5 Å across, and with the products' parting, by detailed balance with such a meeting (or for a single product, with its falling apart at kT/h). They're forward rates, in the limit of high pressure, with any complex in a steady state. An error of 10 kJ/mol changes one eightfold at 300 °C. The shared entropies' error can be tenfold too, and isn't in the spread."}, "known_errors": ["Against measurements on small molecules, ωB97M-V missed three of our five marks. Its reaction enthalpies are off by 7 kJ/mol on average (8%) in 27 cases with no transition metal, which passed, and by 20 (24%) in 14 with one, which missed. Its 16 rates of abstraction are off threefold on average, which passed. Its 12 other rates are off twentyfold, and their changes between like cases by 106%, which missed. The worst are its only two of transition metals: Ti(NMe2)4 with NH3 is ten million times too slow, for no known reason, and Fe(CO)4 with H2, which changes spin, 20,000 times too fast. Its 20 activation energies are off by 7 kJ/mol (42%), which missed. In that order CCSD(T), which lacks that Ti case, is off by 6%, 16%, elevenfold, eightfold and 21%. Four more cases have no calculated rate. Nearly all the rates are of silanes and germanes, and none is of Mo, W, Ru, Rh or Ir, nor of an exchange between centres, a silylation, an addition to an oxo or a transfer of O.", "In 47 random cases with a rate, most of them small, a separate search from other random starts gave one over ten times higher in 1 (2%), by 300,000 times, and over ten times lower in 2.", "DFT refines only the potential's lowest saddle for a stage, unless that fails. ", "No site's model was checked against a measurement on a surface. So a small difference between two sites may be chance."], "molecules": {"Si(CH3)2(N(CH3)2)2": {"spin": "singlet", "reacting_bonds": ["Si–N 1.73 Å, order 1.09"], "charges_e": ["Si +0.43"], "dipole_D": 0.1, "symmetry_number": 2}, "cyclo[CH2SiH2CH2SiH2]": {"spin": "singlet", "reacting_bonds": ["Si–C 1.89 Å, order 1.03"], "charges_e": ["Si +0.34"], "dipole_D": 0.4, "symmetry_number": 2}, "Si(CH3)2(N(CH3)2)(CH2SiH2CH2SiH2N(CH3)2)": {"spin": "singlet", "reacting_bonds": ["Si–C 1.87 Å, order 1.06", "Si–N 1.73 Å, order 1.05"], "charges_e": ["Si +0.41", "Si +0.36"], "dipole_D": 1.72, "symmetry_number": 1}}, "the_parted_bond_in_the_product": "Si–N 4.78 Å, order 0.00", "reaction_enthalpy_at_298_K_kJ_mol": {"ωB97M-V": -86.1, "PW6B95-D3(BJ)": -79.5, "PBE0-D3(BJ)": -85.3, "r²SCAN-D4": -82.7, "range": "6.6 kJ/mol, 8% of their mean size", "signs": "agree"}, "of_which_zero_point_kJ_mol": 7.9, "reaction_entropy_at_298_K_J_mol_K": -167.8, "ωB97M-V_reaction_free_energy_at_1_bar_kJ_mol": {"100 °C": -22.7, "200 °C": -4.9, "300 °C": 12.9, "400 °C": 30.7}, "paths": [{"whole_spin": "singlet", "tries": 176, "path": "The lowest found. A lower one may exist.", "stages": [{"saddle_between": "the reactants' complex and the product, by descents on the potential, whose saddle is like this one", "imaginary_mode_cm-1": "144i", "enthalpy_over_the_free_reactants_at_298_K_kJ_mol": {"ωB97M-V": 142.3, "PW6B95-D3(BJ)": 139.3, "PBE0-D3(BJ)": 145.7, "r²SCAN-D4": 149.8, "range": "10.5 kJ/mol, 7% of their mean size", "signs": "agree"}, "of_which_zero_point_kJ_mol": 15.4, "entropy_at_298_K_J_mol_K": -232.9, "parting": ["Si–N 1.94 Å, order 0.65", "Si–C 2.61 Å, order 0.26"], "forming": ["Si–C 2.52 Å, order 0.42", "Si–N 1.86 Å, order 0.74"], "charge_on_the_first_reactants_atoms_e": 0.23, "structure_Å": "C 0.00 0.00 0.00; H 0.58 -0.24 -0.90; H -1.07 0.03 -0.29; H 0.11 -0.85 0.71; N 0.41 1.26 0.58; C -0.36 1.54 1.77; H -0.05 2.49 2.24; H -1.44 1.63 1.54; H -0.26 0.75 2.54; Si 1.82 2.23 0.10; C 1.11 3.93 0.50; H 1.49 4.36 1.44; H 0.01 3.88 0.55; H 1.39 4.63 -0.30; C 2.01 1.66 -1.68; H 2.35 0.61 -1.74; H 1.02 1.71 -2.16; H 2.73 2.27 -2.24; N 3.09 1.42 1.32; C 2.70 0.04 1.71; H 3.46 -0.38 2.38; H 1.73 0.05 2.21; H 2.63 -0.59 0.81; C 3.19 2.24 2.55; H 3.95 1.82 3.23; H 2.22 2.25 3.07; H 3.47 3.27 2.29; C 6.12 2.59 0.83; H 7.10 2.10 0.85; H 5.95 3.09 1.80; Si 5.66 3.77 -0.54; H 6.10 3.19 -1.85; H 6.32 5.11 -0.42; C 3.84 3.70 -0.30; H 3.31 4.08 -1.18; H 3.65 4.44 0.51; Si 4.75 1.38 0.48; H 5.19 0.09 1.11; H 4.57 1.02 -0.94"}]}], "rates": {"°C": [100, 200, 300, 400], "log10_rate_constant_cm3_per_molecule_and_s": {"ωB97M-V": [-38.4, -33.9, -30.9, -28.8], "PW6B95-D3(BJ)": [-38.0, -33.6, -30.7, -28.6], "PBE0-D3(BJ)": [-38.9, -34.3, -31.2, -29.1], "r²SCAN-D4": [-39.4, -34.7, -31.6, -29.4], "range": [1.4, 1.1, 0.9, 0.8]}, "ωB97M-V_log10_chance_per_collision": [-28.9, -24.4, -21.5, -19.4], "ωB97M-V_limited_at_300_°C_by": "a saddle", "ωB97M-V_tunnelling_factor_at_the_highest_saddle": [1.0, 1.0, 1.0, 1.0]}, "run_times": ["search over shapes, conformers and spins, with the learned potential OrbMol-v2, 2 runs (27 to 39 atoms): 131 to 398 s each on 16 vCPUs (AMD EPYC).", "ωB97X-D3(BJ) relaxations and vibrations, and single points in four functionals, in PySCF (27 atoms): 2,065 s on 8 vCPUs (AMD EPYC).", "search over shapes, conformers and spins, with the learned potential OrbMol-v2 (12 atoms): 24 s on 4 vCPUs (AMD EPYC).", "ωB97X-D3(BJ) relaxations and vibrations, and single points in four functionals, in PySCF (12 atoms): 348 s on 4 vCPUs (AMD EPYC).", "ωB97X-D3(BJ) relaxations and vibrations, and single points in four functionals, in PySCF (39 atoms): 6,476 s on 16 vCPUs (AMD EPYC).", "search for a reaction's path, with the learned potential OrbMol-v2, 2 runs (39 atoms): 1,405 to 2,759 s each on 16 vCPUs (AMD EPYC, Intel Xeon).", "ωB97X-D3(BJ) saddle search and vibrations, and single points in four functionals, in PySCF (39 atoms): 9,984 s on 16 vCPUs (AMD EPYC)."]}